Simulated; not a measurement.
{"material": "Fm-3m Al(100) on Pnnm In₄Te₃(010)", "family": "metals on semiconductors and insulators", "design": {"substrate": "In4Te3", "film": "Al", "fit": 1}, "method": "One abrupt interface between two stoichiometric slabs in vacuum, at 0 K, with the film strained to the substrate. Indices are on the axes of each space group's standard setting. Each crystal was relaxed beforehand in r²SCAN+rVV10 in VASP. The learned potential PET-MAD ranked its faces and endings, and with D3 chose the arrangement, and but for magnetic metals and some other magnets set the film's thinning and inner displacements and each slab's far face, which DFT holds as they are. r²SCAN+rVV10 in our DFT code (PAW, 480 eV, dipole correction) relaxed up to 6 Å on each side of the interface, and the same atoms of each slab alone, for up to three pairs of endings. The values are those of the pair with the highest work of separation less the cost of its two cuts, which is the potential's less what the bare slabs gain in DFT. Band edges are those of the unstrained bulk crystals in HSE06, plus any spin–orbit shift from r²SCAN in VASP, lined up by the atoms' potentials in each slab's middle, and followed to the interface along any field there.", "check_against_measurements": {"summary": "The barriers were compared with published measurements on 249 pairs, whatever face was measured and with a pair's two barriers related by its measured gap, and were 0.45 eV off for electrons and 0.53 for holes (root mean square), with the largest misses on wide gaps. Their differences between two substrates under one metal beat predicting none, though for electrons only narrowly without the gaps of over 5 eV, but those between two metals on one substrate didn't: they were 0.44 eV off against 0.38, though 70% of those measured at 0.2 eV or more had the right sign. The works were compared with those of 62 pairs, mostly from liquid drops on ceramics or glass and then raised by 28% (the median by which the solid metals' calculated surface energies exceed their liquids' measured surface tensions), and were 0.76 J/m² too high on average, most of all on nitrides, SiC and diamond, and their differences were worse than predicting none (1.04 against 0.54 J/m²). The dipole is unchecked. Where two metals' barriers were calculated to differ by 0.65 eV or more, the measured difference was typically a third of that, so a ranking of metals is the calculation's, and may not hold in real contacts. The 25 electron barriers that were calculated at 0.6 eV or less, with 1.5 eV or more for holes, were 0.5 eV too low on average. About a fifth of the library was added after this comparison: most of its magnets, ordered alloys and semimetals, every crystal of over 24 atoms, and those with Pr, Nd or a noble gas. Eleven electron barriers with those metals, seven of them Cr's, were then 0.77 eV off, or 0.43 without Cr on BN, which was 2.2 eV too low. Three more were stopped unfinished.", "properties": {"electron barrier": {"bar": "missed, with an error in a change of substrate of 0.63 eV, against a bar of 0.40 and 1.31 for predicting no change", "least_change_taken_as_resolved": "0.65 eV"}, "hole barrier": {"bar": "missed, with an error in a change of substrate of 0.80 eV, against a bar of 0.40 and 1.71 for predicting no change", "least_change_taken_as_resolved": "0.8 eV"}}, "failed": {"a barrier's change between two metals on one substrate": "an error of 0.44 eV, against a bar of 0.40 and 0.38 for predicting no change", "work of separation": "an error in a change of 1.04 J/m², against a bar of 0.45 and 0.54 for predicting no change"}}, "warnings": ["Only those faces of In₄Te₃ that have small cells were tried, so it may have one of lower energy.", "Nothing tests how far the two crystals would react in time, or whether this interface could be grown. Other faces, endings or oxygen contents can give very different values."], "caution": "Some of these results are doubtful; see the notes after them.", "substrate": {"formula": "In4Te3", "space_group": "Pnnm", "lattice_lengths_A": [12.834, 15.778, 4.45], "face": "(010)", "cells_in_the_ending": 1, "outer_planes_before_relaxing": "InTe, In at 1.8 Å, Te at 2.7 Å", "on_the_relaxed_bare_face": "each element's outermost atom lies at a depth of 0.0 Å for Te and 0.4 Å for In", "hse06_gap_eV": 0.47, "r2scan_rvv10_gap_without_spin_orbit_coupling_eV": 0.36, "spin_orbit_coupling_included": true, "bare_ionisation_energy_eV": 4.57, "bare_electron_affinity_eV": 4.1}, "film": {"formula": "Al", "space_group": "Fm-3m", "lattice_lengths_A": [3.978, 3.978, 3.978], "face": "(100)", "cells_in_the_ending": 1, "outer_planes_before_relaxing": "Al, Al at 2.0 Å", "note": "The lattice lengths are the unstrained crystal's, and the bare levels the strained film's.", "bare_work_function_eV": 4.26}, "fit": "15 cells of Al(100) on 2 of In₄Te₃(010), with [01-2] along [001], in 114.2 Å² and 174 atoms; the film is strained by +0.1% and −3.8% in the plane and +2.3% along its normal", "values": {"electron_barrier_eV": 0.33, "hole_barrier_eV": 0.14, "work_of_separation_J_per_m2": 0.39, "shortest_distance_across_A": 2.79, "interface_dipole_eV": -0.17}, "standard_errors": {}, "definitions": {"electron_barrier_eV": "The substrate's conduction edge less the Fermi level.", "hole_barrier_eV": "The Fermi level less the substrate's valence edge.", "work_of_separation_J_per_m2": "The energy to part the interface into two relaxed slabs, with the film still strained.", "shortest_distance_across_A": "The shortest distance between an atom of the substrate and one of the film.", "interface_dipole_eV": "How far joining raises the film's levels against the substrate's, from where a common vacuum level puts them."}, "search": ["the learned potential PET-MAD, with D3's dispersion, relaxed 32 placings, and has a work of separation of 0.46 J/m² for this one", "In₄Te₃ ends, before relaxing and in one cell of its face, in InTe, In at 1.8 Å, Te at 2.7 Å"], "other_endings": [], "bonding": "shortest distance across 2.79 Å (Al–Te, the film's atom first); contacts within 1.17 times their covalent radii and 0.7 Å of both atoms' shortest: Al–Te 1.8 per nm² at 2.79–2.84 Å, Al–In 7.0 per nm² at 2.95–3.07 Å", "structure": {"cell_A": [[-8.9, 0.0, 0.0], [-4.45, -12.834, 0.0], [0.0, 0.0, 51.84]], "symbols": "Te In In Te In In Te Te In In Te Te In In In In Te Te In In Te Te In In Te Te In In In In Te Te In In Te Te In In Te In In Te Te In In Te In In Te Te In In Te Te In In In In Te Te In In Te Te In In Te Te In In In In Te Te In In Te Te In In Te In In Te Al Al Al Al Al Al Al Al Al Al Al Al Al Al Al Al Al Al Al Al Al Al Al Al Al Al Al Al Al Al Al Al Al Al Al Al Al Al Al Al Al Al Al Al Al Al Al Al Al Al Al Al Al Al Al Al Al Al Al Al Al Al Al Al Al Al Al Al Al Al Al Al Al Al Al Al Al Al Al Al Al Al Al Al Al Al Al Al Al Al", "substrate_atoms": 84, "positions_from_the_learned_potential_A": [[-8.9, -4.59, 6.65], [-8.9, -1.49, 7.07], [-6.68, -4.64, 8.41], [-6.68, -1.88, 9.43], [-6.67, -6.07, 10.8], [-8.9, -1.93, 11.4], [-6.67, -11.06, 11.2], [-8.89, -4.68, 12.17], [-6.68, -8.46, 12.32], [-8.89, -12.26, 12.67], [-8.9, -8.21, 14.2], [-6.67, -1.91, 14.51], [-6.67, -5.08, 14.58], [-8.9, -10.96, 15.13], [-8.9, -1.87, 16.3], [-6.67, -7.76, 16.85], [-6.67, -10.92, 16.92], [-8.9, -4.62, 17.23], [-8.9, -0.32, 18.61], [-6.67, -4.42, 19.1], [-8.9, -8.17, 19.27], [-6.67, -1.75, 20.05], [-8.9, -10.84, 20.22], [-6.67, -6.74, 20.71], [-6.67, -11.04, 22.09], [-8.9, -4.51, 22.4], [-8.9, -1.34, 22.47], [-6.67, -8.29, 23.02], [-6.67, -4.54, 24.19], [-8.9, -11.5, 24.74], [-8.9, -8.33, 24.81], [-6.67, -1.8, 25.12], [-6.66, -5.89, 26.65], [-8.9, -2.09, 26.96], [-6.69, -10.98, 27.16], [-8.89, -4.64, 28.12], [-6.72, -8.27, 28.19], [-8.89, -12.47, 28.41], [-8.97, -8.16, 30.09], [-8.99, -10.93, 30.73], [-6.81, -7.82, 32.62], [-6.65, -11.16, 32.43], [-4.45, -4.59, 6.65], [-4.45, -1.49, 7.07], [-2.23, -4.64, 8.41], [-2.23, -1.88, 9.43], [-2.22, -6.07, 10.8], [-4.45, -1.93, 11.4], [-11.12, -11.06, 11.2], [-4.44, -4.68, 12.17], [-11.13, -8.46, 12.32], [-4.44, -12.26, 12.67], [-4.45, -8.21, 14.2], [-2.22, -1.91, 14.51], [-2.22, -5.08, 14.58], [-4.45, -10.96, 15.13], [-4.45, -1.87, 16.3], [-11.12, -7.76, 16.85], [-11.12, -10.92, 16.92], [-4.45, -4.62, 17.23], [-4.45, -0.32, 18.61], [-2.22, -4.42, 19.1], [-4.45, -8.17, 19.27], [-2.22, -1.75, 20.05], [-4.45, -10.84, 20.22], [-11.12, -6.74, 20.71], [-11.12, -11.04, 22.09], [-4.45, -4.51, 22.4], [-4.45, -1.34, 22.47], [-11.12, -8.29, 23.02], [-2.22, -4.54, 24.19], [-4.45, -11.5, 24.74], [-4.45, -8.33, 24.81], [-2.22, -1.8, 25.12], [-2.23, -5.86, 26.65], [-4.45, -2.07, 26.98], [-11.12, -11.0, 27.13], [-4.45, -4.63, 28.14], [-11.16, -8.28, 28.11], [-4.45, -12.48, 28.35], [-4.45, -8.22, 30.08], [-4.37, -11.01, 30.7], [-3.16, -6.27, 32.7], [-11.13, -11.68, 32.52], [-8.53, -4.51, 45.19], [-6.75, -3.65, 43.13], [-8.53, -4.51, 41.08], [-6.75, -3.66, 39.05], [-8.54, -4.5, 37.01], [-6.78, -3.61, 34.94], [-9.42, -7.08, 45.19], [-7.64, -6.22, 43.13], [-9.42, -7.07, 41.08], [-7.64, -6.22, 39.04], [-9.43, -7.07, 36.99], [-7.68, -6.16, 34.95], [-3.19, -6.22, 45.19], [-10.31, -5.36, 43.13], [-3.19, -6.22, 41.08], [-10.32, -5.37, 39.04], [-3.19, -6.21, 36.96], [-10.29, -5.33, 34.92], [-5.86, -5.36, 45.19], [-4.08, -4.51, 43.13], [-5.86, -5.36, 41.08], [-4.08, -4.51, 39.04], [-5.86, -5.36, 36.98], [-4.14, -4.5, 34.91], [-10.31, -9.64, 45.19], [-8.53, -8.79, 43.13], [-10.31, -9.64, 41.08], [-8.54, -8.79, 39.03], [-10.32, -9.64, 36.99], [-8.54, -8.78, 34.95], [-4.08, -8.79, 45.19], [-11.2, -7.93, 43.13], [-4.08, -8.78, 41.08], [-11.21, -7.93, 39.04], [-4.1, -8.76, 37.02], [-11.19, -7.95, 34.97], [-6.75, -7.93, 45.19], [-4.97, -7.07, 43.13], [-6.75, -7.93, 41.08], [-4.97, -7.07, 39.04], [-6.77, -7.92, 36.98], [-4.99, -7.11, 34.92], [-11.2, -12.21, 45.19], [-9.42, -11.35, 43.13], [-11.2, -12.21, 41.08], [-9.43, -11.35, 39.03], [-11.2, -12.2, 36.95], [-9.38, -11.35, 35.0], [-4.97, -11.35, 45.19], [-12.09, -10.5, 43.13], [-4.97, -11.35, 41.08], [-12.09, -10.5, 39.02], [-4.97, -11.36, 36.98], [-12.13, -10.47, 34.91], [-7.64, -10.5, 45.19], [-5.86, -9.64, 43.13], [-7.64, -10.5, 41.08], [-5.87, -9.64, 39.04], [-7.61, -10.5, 36.97], [-5.84, -9.67, 34.94], [-7.64, -1.94, 45.19], [-5.86, -1.09, 43.13], [-7.64, -1.94, 41.08], [-5.86, -1.08, 39.03], [-7.63, -1.94, 37.02], [-5.83, -1.1, 34.95], [-1.41, -1.09, 45.19], [-8.53, -0.23, 43.13], [-1.41, -1.08, 41.08], [-8.53, -0.22, 39.05], [-1.41, -1.11, 37.03], [-8.53, -0.26, 34.99], [-4.08, -0.23, 45.19], [-6.75, -12.21, 43.13], [-4.08, -0.23, 41.08], [-6.75, -12.2, 39.03], [-4.08, -0.24, 37.02], [-6.75, -12.32, 34.95], [-2.3, -3.65, 45.19], [-9.42, -2.8, 43.13], [-2.3, -3.65, 41.08], [-9.42, -2.8, 39.05], [-2.31, -3.66, 36.99], [-9.43, -2.77, 34.94], [-4.97, -2.8, 45.19], [-3.19, -1.94, 43.13], [-4.97, -2.8, 41.08], [-3.19, -1.94, 39.06], [-4.98, -2.81, 37.01], [-3.22, -1.98, 34.96]], "relaxed_positions_A": [[-8.9, -4.59, 6.65], [-8.9, -1.49, 7.07], [-6.68, -4.64, 8.41], [-6.68, -1.88, 9.43], [-6.67, -6.07, 10.8], [-8.9, -1.93, 11.4], [-6.67, -11.06, 11.2], [-8.89, -4.68, 12.17], [-6.68, -8.46, 12.32], [-8.89, -12.26, 12.67], [-8.9, -8.21, 14.2], [-6.67, -1.91, 14.51], [-6.67, -5.08, 14.58], [-8.9, -10.96, 15.13], [-8.9, -1.87, 16.3], [-6.67, -7.76, 16.85], [-6.67, -10.92, 16.92], [-8.9, -4.62, 17.23], [-8.9, -0.32, 18.61], [-6.67, -4.42, 19.1], [-8.9, -8.17, 19.27], [-6.67, -1.75, 20.05], [-8.9, -10.84, 20.22], [-6.67, -6.74, 20.71], [-6.67, -11.04, 22.09], [-8.9, -4.51, 22.4], [-8.9, -1.34, 22.47], [-6.67, -8.29, 23.02], [-6.67, -4.54, 24.19], [-8.9, -11.5, 24.74], [-8.9, -8.33, 24.81], [-6.67, -1.8, 25.12], [-6.68, -5.85, 26.68], [-8.9, -2.06, 26.95], [-6.69, -10.92, 27.15], [-8.9, -4.58, 28.15], [-6.72, -8.23, 28.22], [-8.91, -12.44, 28.37], [-8.96, -8.17, 30.13], [-9.0, -10.95, 30.71], [-6.8, -7.87, 32.66], [-6.65, -11.24, 32.36], [-4.45, -4.59, 6.65], [-4.45, -1.49, 7.07], [-2.23, -4.64, 8.41], [-2.23, -1.88, 9.43], [-2.22, -6.07, 10.8], [-4.45, -1.93, 11.4], [-11.12, -11.06, 11.2], [-4.44, -4.68, 12.17], [-11.13, -8.46, 12.32], [-4.44, -12.26, 12.67], [-4.45, -8.21, 14.2], [-2.22, -1.91, 14.51], [-2.22, -5.08, 14.58], [-4.45, -10.96, 15.13], [-4.45, -1.87, 16.3], [-11.12, -7.76, 16.85], [-11.12, -10.92, 16.92], [-4.45, -4.62, 17.23], [-4.45, -0.32, 18.61], [-2.22, -4.42, 19.1], [-4.45, -8.17, 19.27], [-2.22, -1.75, 20.05], [-4.45, -10.84, 20.22], [-11.12, -6.74, 20.71], [-11.12, -11.04, 22.09], [-4.45, -4.51, 22.4], [-4.45, -1.34, 22.47], [-11.12, -8.29, 23.02], [-2.22, -4.54, 24.19], [-4.45, -11.5, 24.74], [-4.45, -8.33, 24.81], [-2.22, -1.8, 25.12], [-2.23, -5.82, 26.68], [-4.45, -2.05, 26.96], [-11.12, -10.93, 27.1], [-4.46, -4.58, 28.15], [-11.14, -8.23, 28.14], [-4.45, -12.45, 28.32], [-4.44, -8.2, 30.1], [-4.35, -11.0, 30.67], [-3.16, -6.26, 32.69], [-11.15, -11.62, 32.51], [-8.53, -4.51, 45.13], [-6.75, -3.66, 43.07], [-8.53, -4.51, 41.03], [-6.74, -3.67, 39.04], [-8.53, -4.51, 37.01], [-6.77, -3.63, 34.97], [-9.42, -7.08, 45.13], [-7.64, -6.22, 43.07], [-9.42, -7.08, 41.03], [-7.64, -6.23, 39.04], [-9.44, -7.08, 36.98], [-7.65, -6.17, 34.99], [-3.19, -6.22, 45.13], [-10.31, -5.37, 43.07], [-3.19, -6.22, 41.03], [-10.32, -5.37, 39.04], [-3.19, -6.22, 36.98], [-10.3, -5.34, 34.96], [-5.86, -5.37, 45.13], [-4.08, -4.51, 43.07], [-5.86, -5.37, 41.03], [-4.08, -4.52, 39.05], [-5.85, -5.37, 37.0], [-4.11, -4.49, 34.95], [-10.31, -9.65, 45.13], [-8.53, -8.79, 43.07], [-10.31, -9.65, 41.03], [-8.53, -8.8, 39.03], [-10.32, -9.65, 36.97], [-8.55, -8.78, 34.98], [-4.08, -8.79, 45.13], [-11.2, -7.94, 43.07], [-4.08, -8.79, 41.03], [-11.2, -7.94, 39.03], [-4.1, -8.77, 37.01], [-11.2, -7.94, 34.96], [-6.75, -7.94, 45.13], [-4.97, -7.08, 43.07], [-6.75, -7.93, 41.03], [-4.97, -7.09, 39.04], [-6.76, -7.92, 36.99], [-4.98, -7.08, 34.94], [-11.2, -12.21, 45.13], [-9.42, -11.36, 43.07], [-11.2, -12.21, 41.03], [-9.42, -11.35, 39.03], [-11.21, -12.2, 36.96], [-9.36, -11.37, 35.04], [-4.97, -11.36, 45.13], [-12.09, -10.5, 43.07], [-4.97, -11.36, 41.03], [-12.1, -10.5, 39.02], [-4.98, -11.36, 36.98], [-12.12, -10.48, 34.92], [-7.64, -10.5, 45.13], [-5.86, -9.65, 43.07], [-7.64, -10.5, 41.03], [-5.87, -9.64, 39.04], [-7.62, -10.5, 36.99], [-5.84, -9.66, 34.98], [-7.64, -1.95, 45.13], [-5.86, -1.09, 43.07], [-7.64, -1.94, 41.03], [-5.86, -1.08, 39.04], [-7.63, -1.95, 37.03], [-5.82, -1.11, 35.0], [-1.41, -1.09, 45.13], [-8.53, -0.23, 43.07], [-1.41, -1.09, 41.03], [-8.53, -0.23, 39.04], [-1.41, -1.1, 37.03], [-8.52, -0.27, 35.02], [-4.08, -0.24, 45.13], [-6.75, -12.21, 43.07], [-4.08, -0.23, 41.03], [-6.74, -12.21, 39.03], [-4.06, -0.24, 37.03], [-6.74, -12.28, 34.95], [-2.3, -3.66, 45.13], [-9.42, -2.8, 43.07], [-2.3, -3.66, 41.03], [-9.42, -2.79, 39.05], [-2.3, -3.67, 37.01], [-9.43, -2.79, 34.97], [-4.97, -2.8, 45.13], [-3.19, -1.95, 43.07], [-4.97, -2.8, 41.03], [-3.19, -1.95, 39.05], [-4.96, -2.8, 37.02], [-3.19, -1.97, 34.98]], "largest_force_eV_per_A": 0.016}, "notes_on_the_results": {"known_limit": "Against measurements of liquid metals on crystals with a gap, this method's works of separation did worse than predicting no change. They are those of ideal, clean faces, and can be many times the measured ones, above all on diamond, SiC and nitrides. ", "warnings": ["The joined cell has rearranged, moving an atom of In in In₄Te₃ by 1.8 Å, and another search could end elsewhere.", "The crystals have begun to react or mix, and the values include that. These atoms have lost at least half of their shortest bonds to their own crystal, and are bonded to the other: 1 In of In₄Te₃ (from Te to Al)."]}, "run_times": ["structure search with the learned potential PET-MAD and D3 (174 atoms): 428 s on 16 vCPUs (AMD EPYC).", "r²SCAN+rVV10 potentials and edges of a bulk crystal in our DFT code (28 atoms): 22 s on 16 vCPUs (Intel Xeon).", "HSE06 band edges of a bulk crystal in our DFT code (28 atoms): 15 s on 60 vCPUs (AMD EPYC).", "r²SCAN+rVV10 relaxation of a slab in our DFT code, 3 runs (84 to 174 atoms): 67 to 1,391 s each on 16 vCPUs (AMD EPYC, Intel Xeon).", "r²SCAN+rVV10 single point of a slab in our DFT code (174 atoms): 281 s on 60 vCPUs (Intel Xeon).", "r²SCAN+rVV10 single point of a slab in our DFT code, 2 runs (84 to 90 atoms): 37 to 295 s each on 16 vCPUs (AMD EPYC, Intel Xeon)."]}